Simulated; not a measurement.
{"formula": "TaNb6Bi", "space_group": "Pm-3", "property": "plasma frequency and Fermi velocity", "method": {"name": "r²SCAN", "program": "The DFT code and BoltzTraP2 26.3.1", "known_error": "In our tests on 28 metals, its plasma frequencies missed the measured ones by 13% in the median and were mostly too high, most of all in the magnets Fe and FeSn, at 1.7 and 2.6 times the measured."}, "notes": ["BoltzTraP2 interpolated the bands from 1325 irreducible k-points. The sums over the Fermi surface are at 300 K, without spin–orbit coupling. The plasma frequency is Drude's, unscreened. All electrons are taken to have one mean free path λ, which isn't calculated. Correlations that make electrons heavier are left out."], "values": {"plasma_frequency_eV": 2.37, "rms_fermi_velocity_1e5_m_per_s": 2.94, "resistivity_times_mean_free_path_1e-16_ohm_m2": 27.7}, "structure": {"cell": {"a": 5.321}, "sites": [["Ta", "1a", 0, 0, 0], ["Nb", "6f", 0.2396, 0, 0.5], ["Bi", "1b", 0.5, 0.5, 0.5]], "relaxed_in": "r²SCAN", "starting_structure": "a guess, made by putting other elements into another crystal's structure, and relaxing or resizing it with learned potentials"}, "ground_state": {"method": "r²SCAN", "program": "dft", "energy_above_hull_meV_per_atom": 0, "magnetic_order": "none"}, "notes_on_the_results": {"notes": ["On their own k-mesh, these sums have 0.47 states per eV and atom at the Fermi level."]}, "run_times": {"this_property": ["r²SCAN single point with band energies, 2 runs (8 atoms, 432 k-points): 13 s (bands at 35 k-points) and 21 s (bands at 88 k-points) on 4 vCPUs (AMD EPYC).", "r²SCAN single point with band energies, 7 runs (8 atoms, 432 k-points): from 10 s (bands at 195 k-points) to 24 s (bands at 1,325 k-points) on 16 vCPUs (AMD EPYC), summing to 98 s.", "BoltzTraP2, band interpolation and Boltzmann transport, 5 runs (8 atoms, 7 bands): from 4 s (88 irreducible k-points) to 18 s (1,325 irreducible k-points) on 4 vCPUs (Intel Xeon), summing to 37 s.", "Together these used 31 vCPU-minutes."]}}